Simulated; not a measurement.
{"formula": "Tl3TiOF5", "space_group": "P1", "property": "effective masses", "method": {"name": "r²SCAN without spin–orbit coupling or phonons, as the bare bands' conductivity masses, averaged over each edge's carriers at 300 K", "program": "The DFT code and BoltzTraP2 26.3.1"}, "notes": ["A carrier's mass is the harmonic mean over directions.", "The distance to the next band is the least at one k-point, among the states within 0.1 eV of the edge.", "Spin–orbit coupling on its heavy atoms can change the masses markedly.", "Coordinates of k are in the reciprocal axes of the conventional cell.", "The remaining notes are on the crystal's structure and ground state.", "In a wide-gap oxide of Ti, V, Nb, Ta, Mo or W, the gap in r²SCAN is typically 0 to 15% below the measured edge of absorption, by our tests."], "caution": "Some of these results are doubtful; see the notes after them.", "values": {"electron_mass_mₑ": 7.6, "electron_masses_by_direction_mₑ": {"at 15° from [1−1−1]": 4.0, "at 24° from [1−11]": 12, "at 25° from [11−1]": 15}, "electron_density_of_states_mass_mₑ": 8.4, "effective_density_of_conduction_states_at_300_K_per_cm3": 6.1e+20, "conduction_bottom_at": "zone-boundary point k = (0.5, 0, 0)", "distance_to_the_next_conduction_band_eV": 0.13, "hole_mass_mₑ": 1.9, "hole_masses_by_direction_mₑ": {"at 12° from a": 1.1, "at 13° from [1−1−1]": 1.9, "at 8° from [01−1]": 9.3}, "hole_density_of_states_mass_mₑ": 2.4, "effective_density_of_valence_states_at_300_K_per_cm3": 9.6e+19, "valence_top_at": "zone-boundary point k = (0, 0.5, 0)", "distance_to_the_next_valence_band_eV": 0.27}, "structure": {"cell": {"a": 6.014, "b": 6.119, "c": 6.61, "alpha": 64.4, "beta": 63.58, "gamma": 60.93}, "sites": [["Tl", "1a", 0, 0, 0], ["Tl", "1a", 0.2285, 0.2534, 0.2861], ["Tl", "1a", 0.477, 0.52, 0.5585], ["Ti", "1a", 0.7595, 0.7709, 0.7658], ["O", "1a", 1.0018, 0.9044, 0.6442], ["F", "1a", 0.4627, 0.606, 0.916], ["F", "1a", 0.4771, 0.046, 0.9048], ["F", "1a", 0.6192, 0.9245, 0.505], ["F", "1a", 0.8355, 0.5791, 0.0596], ["F", "1a", 0.9813, 0.4615, 0.6578]], "relaxed_in": "r²SCAN", "starting_structure": "a guess, made by putting other elements into another crystal's structure, and relaxing or resizing it with learned potentials"}, "ground_state": {"method": "r²SCAN", "program": "dft", "energy_above_hull_meV_per_atom": 0, "magnetic_order": "none"}, "notes_on_the_results": {"notes": ["HSE06 puts the conduction bottom near k = (0.33, 0.67, 0.33), so the electrons' masses may differ from these."], "on_the_method": {"known_error": "We have no test on bands as narrow as its electrons', whose masses depend strongly on the functional, and whose real carriers often hop as small polarons."}}, "run_times": {"this_property": ["r²SCAN single point with band energies, 5 runs (10 atoms, 60 k-points): from 7 s (bands at 148 k-points) to 29 s (bands at 320 k-points) on 16 vCPUs, summing to 69 s.", "BoltzTraP2, band interpolation and Boltzmann transport (10 atoms, 4 bands, 676 irreducible k-points): 17 s on 4 vCPUs (AMD EPYC).", "Together these used 20 vCPU-minutes."]}}